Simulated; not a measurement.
{"reaction": "Sc(Me-amd)Cp2 + CH3 → Sc(CH3NC(CH2)NCH3)Cp2 + CH4", "what": "Abstraction in the gas: CH3 takes H from C.", "abbreviations": {"Me-amd": "N,N'-dimethylacetamidinate, C4H9N2", "Cp": "cyclopentadienyl, C5H5"}, "about": "One reaction of two uncharged molecules in the gas. The first is a precursor for atomic layer or chemical vapour deposition, a fragment of one or the product of its earlier exchanges, and the other a co-reactant, etchant, by-product or radical that it may meet. Such reactions run where doses overlap, and are only analogues of those on a surface. The reaction was listed by rule, so the same pair may react faster in another way, and its molecules may never have been made. Each is taken as a monomer, though some, such as BH3 and many of Al's, dimerise. Formulas show which atoms are joined, and no multiple bonds.", "method": {"program": "PySCF 2.15.1, in Gaussian basis sets with density fitting. Elements beyond Kr have scalar-relativistic core potentials, and lighter ones no relativity.", "search": "The learned potential OrbMol-v2 searched each molecule's shapes, conformers and spins. It sought the path from random guesses with the bonds half made, and by drawing the free molecules together, and followed each saddle down on both sides. Isomers of one complex are taken to interconvert freely.", "structures": "The lowest few forms of each molecule and the lowest path's saddles were relaxed in ωB97X-D3(BJ), in def2-TZVP with def2-SVP on C and H. So were that path's intermediates, and the reactants' complex and the deepest one where the potential binds them by over 34 kJ/mol, in one whole spin. That functional also gave the harmonic vibrations (by finite differences), the dipoles, the Mayer bond orders and the Hirshfeld charges, whose free atoms are spherical, spin-restricted Hartree–Fock ones.", "energies": "Single points on those structures in def2-TZVPD, with no counterpoise correction. ωB97M-V is the main method, and each molecule has the spin that is lowest in it. Open shells are unrestricted, and so is a singlet saddle, pair's complex or molecule with a partly filled d shell, where ωB97X-D3(BJ) finds that lower. Those states were tested for stability only in that functional, from which the others start. The d⁰ molecules of Cr, Ru and Os were tested too, unless a doubt says otherwise, but are taken as open shells only where all four functionals prefer that by 8 kJ/mol or more, since exact exchange favours it. Other singlet molecules are restricted and untested. r²SCAN has no exact exchange, and usually puts barriers too low. Spin–orbit coupling is left out, but for the levels of free O, OH and halogen atoms, which are from separate first-order PBE0 runs in our DFT code.", "thermal_terms": "Ideal gases at 1 bar, of rigid rotors with unscaled harmonic vibrations, each in one conformer. The entropy of modes under about 100 cm⁻¹ is damped by Grimme's formula. All the methods share these terms.", "rates": "Transition-state theory from the free reactants over each saddle, with Eckart's tunnelling. That is in series with their meeting, as hard spheres 5 Å across, and with the products' parting, by detailed balance with such a meeting (or for a single product, with its falling apart at kT/h). They're forward rates, in the limit of high pressure, with any complex in a steady state. An error of 10 kJ/mol changes one eightfold at 300 °C. The shared entropies' error can be tenfold too, and isn't in the spread."}, "known_errors": ["Against measurements on small molecules, ωB97M-V missed three of our five marks. Its reaction enthalpies are off by 7 kJ/mol on average (8%) in 27 cases with no transition metal, which passed, and by 20 (24%) in 14 with one, which missed. Its 16 rates of abstraction are off threefold on average, which passed. Its 12 other rates are off twentyfold, and their changes between like cases by 106%, which missed. The worst are its only two of transition metals: Ti(NMe2)4 with NH3 is ten million times too slow, for no known reason, and Fe(CO)4 with H2, which changes spin, 20,000 times too fast. Its 20 activation energies are off by 7 kJ/mol (42%), which missed. In that order CCSD(T), which lacks that Ti case, is off by 6%, 16%, elevenfold, eightfold and 21%. Four more cases have no calculated rate. Nearly all the rates are of silanes and germanes, and none is of Mo, W, Ru, Rh or Ir, nor of an exchange between centres, a silylation, an addition to an oxo or a transfer of O.", "In 47 random cases with a rate, most of them small, a separate search from other random starts gave one over ten times higher in 1 (2%), by 300,000 times, and over ten times lower in 2.", "DFT refines only the potential's lowest saddle for a stage, unless that fails. "], "molecules": {"Sc(Me-amd)Cp2": {"spin": "singlet", "reacting_bonds": ["C–H 1.10 Å, order 0.94"], "charges_e": ["Sc +0.42", "C -0.10"], "dipole_D": 2.59, "symmetry_number": 1}, "CH3": {"spin": "doublet", "dipole_D": 0.0, "symmetry_number": 6}, "Sc(CH3NC(CH2)NCH3)Cp2": {"spin": "doublet", "charges_e": ["Sc +0.42"], "dipole_D": 2.46, "symmetry_number": 2}, "CH4": {"spin": "singlet", "reacting_bonds": ["C–H 1.10 Å, order 1.00"], "dipole_D": 0.0, "symmetry_number": 12}}, "reaction_enthalpy_at_298_K_kJ_mol": {"ωB97M-V": -34.0, "PW6B95-D3(BJ)": -42.3, "PBE0-D3(BJ)": -38.4, "r²SCAN-D4": -41.5, "range": "8.3 kJ/mol, 21% of their mean size", "signs": "agree"}, "of_which_zero_point_kJ_mol": 4.3, "ωB97M-V_reaction_free_energy_at_1_bar_kJ_mol": {"100 °C": -27.5, "200 °C": -26.0, "300 °C": -24.6, "400 °C": -23.1}, "paths": [{"whole_spin": "doublet", "tries": 224, "path": "The lowest found. A lower one may exist.", "stages": [{"saddle_between": "the reactants' complex and the products' complex, by descents on the potential, whose saddle is like this one", "imaginary_mode_cm-1": "1741i", "enthalpy_over_the_free_reactants_at_298_K_kJ_mol": {"ωB97M-V": 39.9, "PW6B95-D3(BJ)": 28.8, "PBE0-D3(BJ)": 24.8, "r²SCAN-D4": 23.3, "range": "16.6 kJ/mol, 57% of their mean size", "signs": "agree"}, "of_which_zero_point_kJ_mol": -0.9, "entropy_at_298_K_J_mol_K": -159.5, "parting": ["C–H 1.30 Å, order 0.55"], "forming": ["C–H 1.39 Å, order 0.50"], "charge_on_the_first_reactants_atoms_e": -0.02, "spin_on_them": 0.47, "structure_Å": "Sc 0.00 0.00 0.00; C -0.92 1.26 -3.07; H -1.82 1.85 -3.34; H -0.70 0.58 -3.91; H -0.08 1.97 -2.99; N -1.07 0.58 -1.81; C -1.98 -0.37 -1.62; C -2.93 -0.80 -2.68; H -3.16 -0.04 -3.43; H -3.83 -1.31 -2.32; H -2.28 -1.72 -3.34; N -1.90 -0.97 -0.43; C -2.71 -2.10 -0.09; H -2.45 -2.44 0.93; H -3.79 -1.87 -0.08; H -2.56 -2.97 -0.77; C 2.30 -0.40 -0.81; H 2.92 0.46 -1.08; C 1.44 -1.12 -1.68; H 1.27 -0.90 -2.74; C 0.83 -2.15 -0.94; H 0.10 -2.87 -1.31; C 1.30 -2.07 0.40; H 1.02 -2.72 1.22; C 2.23 -1.00 0.47; H 2.77 -0.68 1.36; C 0.94 1.74 1.49; H 2.01 1.94 1.44; C 0.30 0.79 2.32; H 0.80 0.13 3.04; C -1.09 0.84 2.06; H -1.85 0.21 2.52; C -1.31 1.81 1.06; H -2.27 2.05 0.60; C -0.06 2.37 0.71; H 0.10 3.14 -0.05; C -1.54 -2.69 -4.01; H -0.51 -2.33 -3.91; H -1.93 -2.68 -5.03; H -1.74 -3.61 -3.46"}], "lowest_complexes_found": [{"what": "the reactants' complex", "enthalpy_over_the_free_reactants_at_298_K_kJ_mol": {"ωB97M-V": -6.6, "PW6B95-D3(BJ)": -6.6, "PBE0-D3(BJ)": -6.0, "r²SCAN-D4": -5.2, "range": "1.4 kJ/mol, of values near zero", "signs": "agree"}, "entropy_at_298_K_J_mol_K": -110.1, "parting": ["C–H 1.10 Å, order 0.94"], "forming": ["C–H 2.96 Å, order 0.00"], "charge_on_the_first_reactants_atoms_e": -0.02, "spin_on_them": 0.03}]}], "rates": {"°C": [100, 200, 300, 400], "log10_rate_constant_cm3_per_molecule_and_s": {"ωB97M-V": [-19.4, -18.4, -17.7, -17.2], "PW6B95-D3(BJ)": [-17.9, -17.3, -16.7, -16.3], "PBE0-D3(BJ)": [-17.4, -16.8, -16.4, -16.0], "r²SCAN-D4": [-17.2, -16.7, -16.2, -15.9], "range": [2.2, 1.7, 1.5, 1.3]}, "ωB97M-V_log10_chance_per_collision": [-10.2, -9.3, -8.6, -8.1], "ωB97M-V_limited_at_300_°C_by": "a saddle", "ωB97M-V_tunnelling_factor_at_the_highest_saddle": [9.5, 3.7, 2.4, 1.9]}, "run_times": ["search over shapes, conformers and spins, with the learned potential OrbMol-v2, 2 runs (35 to 36 atoms): 232 to 373 s each on 16 vCPUs (AMD EPYC, Intel Xeon).", "ωB97X-D3(BJ) relaxations and vibrations, and single points in four functionals, in PySCF, 2 runs (35 to 36 atoms): 10,709 to 14,520 s each on 16 vCPUs (AMD EPYC).", "search over shapes, conformers and spins, with the learned potential OrbMol-v2, 2 runs (4 to 5 atoms): 9 to 13 s each on 4 vCPUs (AMD EPYC, Intel Xeon).", "ωB97X-D3(BJ) relaxations and vibrations, and single points in four functionals, in PySCF, 2 runs (4 to 5 atoms): 15 to 17 s each on 4 vCPUs (AMD EPYC).", "search for a reaction's path, with the learned potential OrbMol-v2, 2 runs (40 atoms): 2,360 to 2,741 s each on 16 vCPUs (AMD EPYC).", "ωB97X-D3(BJ) saddle search and vibrations, and single points in four functionals, in PySCF (40 atoms): 14,129 s on 16 vCPUs (AMD EPYC).", "ωB97X-D3(BJ) relaxation of a complex, its vibrations, and single points in four functionals, in PySCF (40 atoms): 24,194 s on 16 vCPUs (AMD EPYC)."]}